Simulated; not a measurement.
{"series": "The cleavage of fcc crystals on (1 1 1), with H between sites, 1 in 4 cells", "what_changes": "the crystal", "about": "These values are gathered from the members' own records, and the series may have further members that aren't given here. A pair of members is compared in the methods that have both. The methods disagree on it if two put it in opposite orders, each by more than any stated margin, and it's otherwise too close to tell if one is within that margin. Signs are counted likewise. A percentage is null where the mean size is within the margin. Agreement between methods doesn't show that they're right.", "quantities": [{"quantity": "the change in the relaxed work of separation, in eV for each guest", "methods_and_checks": ["The work of separation is the energy to part the crystal at a cut, per unit area, and so is the sum of the two new faces' energies. The rigid one moves the two sides apart with no atom relaxed, and the traction is its slope with the opening. The relaxed work's change for each guest is the guest's energy on the new face less that in the crystal, which is the segregation energy in Rice and Wang's theory of embrittlement. A negative one weakens the crystal. The number of guests is fixed, as in a fast fracture, and every cell is neutral. r²SCAN relaxed a member in VASP 6.6.1 (a patched build), and any other functional is a single point on its structures, strained to its own lattice but for HSE06 and r²SCAN+rVV10. On the cases calculated so far, the main method passed its check against published measurements, most of them taken from abstracts or at second hand: against hydrogen's measured heats of adsorption on metals, less those of solution, the sign was right in 16 of 16. The size was off by 27% (0.19 eV) at the median of 16, and typically 1.3 times the measured one, and the order was right in 96% of the pairs whose measurements differ by over 30%."], "members": [{"member": "Al", "r2SCAN": -0.63, "PBEsol": -0.52, "RPBE": -0.55, "r2SCAN+rVV10": -0.62}, {"member": "Cu", "r2SCAN": -0.79, "PBEsol": -0.7, "RPBE": -0.67, "r2SCAN+rVV10": -0.79}, {"member": "Rh", "note": "From either of two starts, a single point for PBEsol's value kept under half the moments of the state that it repeats, so it may be another magnetic state's. From either of two starts, a single point for RPBE's value kept under half the moments of the state that it repeats, so it may be another magnetic state's. r²SCAN gave the host's atoms at the faces moments of up to 0.46 μB, though the crystal isn't a magnet. It tends to overstate metals' magnetism.", "r2SCAN": -0.86, "PBEsol": -0.8, "RPBE": -0.75, "r2SCAN+rVV10": -0.87}, {"member": "Ir", "r2SCAN": -1.65, "PBEsol": -1.45, "RPBE": -1.5, "r2SCAN+rVV10": -1.65}, {"member": "Pt", "note": "r²SCAN gives the unstrained Pt moments of up to 0.41 μB, which lower it by 3 meV an atom. It isn't a ferromagnet, so that was taken as the functional's error, and its own atoms were given no moments.", "r2SCAN": -1.19, "PBEsol": -1.08, "RPBE": -1.03, "r2SCAN+rVV10": -1.21}], "agreement": {"margin": 0.03, "all methods": {"on_each_member's_sign": {"agree": 5, "disagree": 0}, "on_each_pair's_order": {"agree": 10, "disagree": 0}}, "PBEsol against r2SCAN": {"on_each_member's_sign": {"agree": 5, "disagree": 0}, "on_each_pair's_order": {"agree": 10, "disagree": 0}, "mean_difference": 0.114, "mean_absolute_difference_as_percent_of_the_mean_size": 11.1, "mean_absolute_difference_in_changes_between_members_as_percent_of_their_mean_size": 12.3}, "RPBE against r2SCAN": {"on_each_member's_sign": {"agree": 5, "disagree": 0}, "on_each_pair's_order": {"agree": 10, "disagree": 0}, "mean_difference": 0.124, "mean_absolute_difference_as_percent_of_the_mean_size": 12.1, "mean_absolute_difference_in_changes_between_members_as_percent_of_their_mean_size": 8.2}, "r2SCAN+rVV10 against r2SCAN": {"on_each_member's_sign": {"agree": 5, "disagree": 0}, "on_each_pair's_order": {"agree": 10, "disagree": 0}, "mean_difference": -0.004, "mean_absolute_difference_as_percent_of_the_mean_size": 0.8, "mean_absolute_difference_in_changes_between_members_as_percent_of_their_mean_size": 2.9}}}, {"quantity": "the change in the peak of the rigid traction, in per cent", "methods_and_checks": ["The work of separation is the energy to part the crystal at a cut, per unit area, and so is the sum of the two new faces' energies. The rigid one moves the two sides apart with no atom relaxed, and the traction is its slope with the opening. The relaxed work's change for each guest is the guest's energy on the new face less that in the crystal, which is the segregation energy in Rice and Wang's theory of embrittlement. A negative one weakens the crystal. The number of guests is fixed, as in a fast fracture, and every cell is neutral. r²SCAN relaxed a member in VASP 6.6.1 (a patched build), and any other functional is a single point on its structures, strained to its own lattice but for HSE06 and r²SCAN+rVV10. On the cases calculated so far, the main method passed its check against published measurements, most of them taken from abstracts or at second hand: against hydrogen's measured heats of adsorption on metals, less those of solution, the sign was right in 16 of 16. The size was off by 27% (0.19 eV) at the median of 16, and typically 1.3 times the measured one, and the order was right in 96% of the pairs whose measurements differ by over 30%."], "members": [{"member": "Al", "r2SCAN": -17.6, "PBEsol": -12.0, "RPBE": -15.0, "r2SCAN+rVV10": -16.7}, {"member": "Cu", "r2SCAN": -11.6, "PBEsol": -9.1, "RPBE": -9.6, "r2SCAN+rVV10": -10.8}, {"member": "Rh", "note": "From either of two starts, a single point for PBEsol's value kept under half the moments of the state that it repeats, so it may be another magnetic state's. From either of two starts, a single point for RPBE's value kept under half the moments of the state that it repeats, so it may be another magnetic state's. r²SCAN gave the host's atoms at the faces moments of up to 0.46 μB, though the crystal isn't a magnet. It tends to overstate metals' magnetism.", "r2SCAN": -8.3, "PBEsol": -7.3, "RPBE": -7.2, "r2SCAN+rVV10": -7.8}, {"member": "Ir", "r2SCAN": -14.5, "PBEsol": -13.3, "RPBE": -14.3, "r2SCAN+rVV10": -13.7}, {"member": "Pt", "note": "r²SCAN gives the unstrained Pt moments of up to 0.41 μB, which lower it by 3 meV an atom. It isn't a ferromagnet, so that was taken as the functional's error, and its own atoms were given no moments.", "r2SCAN": -17.4, "PBEsol": -15.2, "RPBE": -16.6, "r2SCAN+rVV10": -16.1}], "agreement": {"margin": 1.0, "all methods": {"on_each_member's_sign": {"agree": 5, "disagree": 0}, "on_each_pair's_order": {"agree": 8, "disagree": 1, "too_close_to_tell": 1}}, "PBEsol against r2SCAN": {"on_each_member's_sign": {"agree": 5, "disagree": 0}, "on_each_pair's_order": {"agree": 8, "disagree": 1, "too_close_to_tell": 1}, "mean_difference": 2.5, "mean_absolute_difference_as_percent_of_the_mean_size": 18.0, "mean_absolute_difference_in_changes_between_members_as_percent_of_their_mean_size": 43.0}, "RPBE against r2SCAN": {"on_each_member's_sign": {"agree": 5, "disagree": 0}, "on_each_pair's_order": {"agree": 8, "disagree": 0, "too_close_to_tell": 2}, "mean_difference": 1.34, "mean_absolute_difference_as_percent_of_the_mean_size": 9.7, "mean_absolute_difference_in_changes_between_members_as_percent_of_their_mean_size": 24.6}, "r2SCAN+rVV10 against r2SCAN": {"on_each_member's_sign": {"agree": 5, "disagree": 0}, "on_each_pair's_order": {"agree": 9, "disagree": 0, "too_close_to_tell": 1}, "mean_difference": 0.86, "mean_absolute_difference_as_percent_of_the_mean_size": 6.2, "mean_absolute_difference_in_changes_between_members_as_percent_of_their_mean_size": 7.0}}}]}